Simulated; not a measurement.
{"series": "Local modes of N_O–H_i in α-Al₂O₃, by charge", "what_changes": "the charge", "about": "These values are gathered from the members' own records, and the series may have further members that aren't given here. A pair of members is compared in the methods that have both. The methods disagree on it if two put it in opposite orders, each by more than any stated margin, and it's otherwise too close to tell if one is within that margin. Signs are counted likewise. A percentage is null where the mean size is within the margin. Agreement between methods doesn't show that they're right.", "quantities": [{"quantity": "the harmonic wavenumber of the highest local vibrational mode of the defect's light atoms and their neighbours, in cm⁻¹", "methods_and_checks": ["Plane-wave PAW DFT in VASP, by finite displacements, in cells of 64 to 224 sites. Each method relaxes the defect itself, on one fixed lattice. A mode counts as local only outside the host's phonon bands, so a defect with none may still vibrate faster than one whose mode lies in a gap between them. Another method's value is for the mode that is highest in r²SCAN, though it may not be that method's own highest. It's r²SCAN's value times their ratio, which may be from a smaller cell or fewer k-points. A small v is a vacancy. For modes of H, r²SCAN passed a check against 43 measured lines, mostly stretches, in Si, Ge, III–V and II–VI compounds and oxides. Taking the anharmonic fundamental where one is given, it was 3.3% off on average and 12% at worst, and its changes between defects in one host were 15% off, with the right sign in all 61 that were over 3%. Ten of those stretches have only a harmonic value, which was 5% too high on average. With the same anharmonic shifts, HSE06 was about 4% off (mostly too high), PBEsol 6% (mostly too low) and RPBE 3%."], "members": [{"member": "0", "note": "In r²SCAN it lies 286% above the host's phonon bands. The light atom with the largest share is H (94%), which is nearest to N at 1.02 Å.", "r²SCAN": 3387.0, "HSE06": 3417.0, "PBEsol": 3220.0, "RPBE": 3301.0}, {"member": "+1", "note": "In r²SCAN it lies 276% above the host's phonon bands. The light atom with the largest share is H (94%), which is nearest to N at 1.03 Å.", "r²SCAN": 3301.0, "HSE06": 3330.0, "PBEsol": 3127.0, "RPBE": 3220.0}], "agreement": {"margin": 10.0, "all methods": {"on_each_member's_sign": {"agree": 2, "disagree": 0}, "on_each_pair's_order": {"agree": 1, "disagree": 0}}, "HSE06 against r²SCAN": {"on_each_member's_sign": {"agree": 2, "disagree": 0}, "on_each_pair's_order": {"agree": 1, "disagree": 0}, "mean_difference": 29.5, "mean_absolute_difference_as_percent_of_the_mean_size": 0.9, "mean_absolute_difference_in_changes_between_members_as_percent_of_their_mean_size": 1.2}, "PBEsol against r²SCAN": {"on_each_member's_sign": {"agree": 2, "disagree": 0}, "on_each_pair's_order": {"agree": 1, "disagree": 0}, "mean_difference": -170.0, "mean_absolute_difference_as_percent_of_the_mean_size": 5.1, "mean_absolute_difference_in_changes_between_members_as_percent_of_their_mean_size": 8.1}, "RPBE against r²SCAN": {"on_each_member's_sign": {"agree": 2, "disagree": 0}, "on_each_pair's_order": {"agree": 1, "disagree": 0}, "mean_difference": -83.5, "mean_absolute_difference_as_percent_of_the_mean_size": 2.5, "mean_absolute_difference_in_changes_between_members_as_percent_of_their_mean_size": 5.8}}}]}